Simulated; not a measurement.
{"series": "Thermal ALD on Mo₃Si(110) with SiH3N(CH3)2", "what_changes": "the metal's precursor", "about": "These values are gathered from the members' own records, and the series may have further members that aren't given here. A pair of members is compared in the methods that have both. The methods disagree on it if two put it in opposite orders, each by more than any stated margin, and it's otherwise too close to tell if one is within that margin. Signs are counted likewise. A percentage is null where the mean size is within the margin. Agreement between methods doesn't show that they're right.", "quantities": [{"quantity": "the lowest temperature at which the precursor by itself goes on depositing its metal, or a carbide, nitride, oxide or phosphide of it, in K", "methods_and_checks": ["Our own mean-field simulations of thermal ALD on one face of the film, every 25 °C from 50 to 650 °C, with rate constants from plane-wave DFT: rev-vdW-DF2's structures and vibrations, and each functional's single points. Doses are 10 Pa of the precursor for 2 s and 100 Pa of each co-reactant for 10 s. optB88-vdW is close kin to rev-vdW-DF2, and RPBE has no dispersion, which can give a molecule a false barrier to landing. The model has only the film's own surface and buries free carbon only where a quantity says so, so it can miss the decomposition that ends a real window. It assumes that by-products never return, so that an uphill cycle can run, that a dose of Si or B limits itself, and that just one layer of a compound film can react in a cycle, and mixes freely. It also assumes that H and a co-reactant's own species don't crowd the precursor's, though in DFT's layers they do. Many windows rest on that, so a note gives rev-vdW-DF2's value with shared crowding where it differs. Each cycle has its own list of steps, whose choice can change a carbon-bearing precursor's growth hundreds of times, and decide whether there is any. A full layer can jam, since a step's products need their whole size in it, which can give a false lack of growth. Growth can be very sensitive to those sizes: making one residue 7% smaller cut one cycle's a hundredfold, and giving fragments that differ only in H their own sizes, in place of one, moved some onsets by over 200 K, in several functionals alike. Growth counts as the film's where it's near its composition, the precursor doesn't go on depositing with its residues, and no one foreign solid stays favoured, with over one atom a nm² of its foreign elements on the face, through all the doses (in unlimited growth, the precursor's) of the last cycle, or of most of the last ones where they swing. One usually is after some dose, so a real film may be impure. Growth doesn't count as self-limited where a longer dose of the precursor, or of a co-reactant with Al or Zn, was found to raise the deposit steeply, to several layers. All four functionals put every checked deposition from a halide, a carbonyl or RuO4 too far uphill, by about half of its enthalpy's mean size, so a lack of growth, or etching, may be false even where they agree. This model missed our pass mark against published processes (70% of each outcome right, and temperatures within 50 K, better than guessing their median and 75% in order). So did an earlier version, whose cases guided its changes. It ran at its own doses, on flat faces, and is fitted to no case, but wasn't built blind to any. Growth counted, self-limited or not, at any temperature that the paper tried, unless one foreign solid stayed favoured. The figures are rev-vdW-DF2's. Its new cases are too few for a pass. Of 6 processes that grew the metal, it grew it in 3, but all of those are just old cases with one more dose. In 6 that grew an oxide or a nitride, it grew no metal, but nothing else either. For 7 precursors, its temperatures of decomposition were a mean 219 K from the published ones (42% of the absolute temperature; +162 K with its sign), or 120 K (23%; +40 K) if their carbon can become graphite, against 85 K for guessing their median. Many of the published ones are only upper bounds, and one is disputed. On the old cases, which are no test of the changes, it grew the metal in 19 of the 24 that did (RPBE in 4, and rev-vdW-DF2 in 2 if every adsorbate crowds every other), and wrongly in 3 of the 11 that didn't. It was off by 78 K (16%; +58 K) in 18 lowest reported temperatures of growth, against 47 K for guessing, and by 267 K (50%; +255 K) in 8 of decomposition, or 126 K (24%; +37 K) with graphite, against 86 K. Temperatures outside 50 to 650 °C count as those ends, and without graphite 9 of the 15 precursors didn't decompose below 650 °C. Most of the processes that grew the metal burn the ligands of Ru, Rh or Ir, and none confirms the model's growth from a chloride, or of a silicide or an aluminide. The model also missed our pass mark on published processes for Co, Cu, Ni, Pt, W and four nitrides, with no silicide or aluminide among them. They were listed beforehand, but the model was then changed after runs on closely related cycles, and a few weren't calculated. In rev-vdW-DF2 it grew the metal in 13 of 15 that did (7 if every adsorbate crowds every other, and 4 in RPBE), though two of those were only a Cu precursor's own decomposition. The count stayed at 13 until more of nitrogen's steps were added, which made it 14, but that came after these results had been seen, so the gain is no test. It grew the metal in just 2 of 12 more that had been set aside as poorer tests. It grew a conducting nitride in 2 of 10 that did, and only from 450 °C. Of 28 that gave an oxide, another nitride or nothing, it wrongly grew the conductor in 11 (4 with that crowding), and nothing in 14. With O₂ or O₃ as the only co-reactant, all 12 processes of Co, Cu, Ni and W really gave oxides, but it gave the metal in 7. It was off by a mean 122 K (23% of the absolute temperature; +89 K with its sign) in 11 lowest reported temperatures of growth, most of all on the nitrides, against 79 K for guessing their median. In 11 temperatures of decomposition, many only bounds and none on Cu or Ni, it was off by 264 K (51%; +264 K), or 135 K (26%; +84 K) with graphite, against 66 K. Those figures count as 650 °C the 2 that didn't grow below that, and the 7 that didn't decompose (1 with graphite)."], "members": [{"member": "Mo((CH3)3CN)2(N(CH3)2)2", "note": "No temperature can be given in RPBE. With shared crowding, 523 K. Any metal from the precursor by itself grows at this compound face's rates, though it would soon cover the face, so such growth may be false. The precursor's carbon has no sink in the model's main runs, so any that stays shuts the face, and limits the growth by assumption. A lack of deposition by the precursor alone, or a window's upper end, is therefore no sign that it's stable. In the other limit, if its carbon can also become graphite with no barrier, which may be too easy, the precursor alone first goes on depositing at 250 °C in rev-vdW-DF2. Only bare C atoms and chains become graphite, so any other fragments can jam the face, and delay that by over 100 K. Near or below the simulated amounts of N*, DFT's layers rebuild the face or react, so their saturation is unsure, and a real face may go on reacting.", "rev-vdW-DF2": 548.0, "r²SCAN+rVV10": 623.0, "optB88-vdW": 573.0}, {"member": "Mo(C6H6)2", "note": "No temperature can be given in rev-vdW-DF2, r²SCAN+rVV10, optB88-vdW and RPBE. The precursor's carbon has no sink in the model's main runs, so any that stays shuts the face, and limits the growth by assumption. A lack of deposition by the precursor alone, or a window's upper end, is therefore no sign that it's stable. In the other limit, if its carbon can also become graphite with no barrier, which may be too easy, the precursor alone first goes on depositing at 300 °C in rev-vdW-DF2. Only bare C atoms and chains become graphite, so any other fragments can jam the face, and delay that by over 100 K."}, {"member": "Mo(CO)6", "note": "No temperature can be given in rev-vdW-DF2, r²SCAN+rVV10 and RPBE. Any metal from the precursor by itself grows at this compound face's rates, though it would soon cover the face, so such growth may be false. The precursor's carbon has no sink in the model's main runs, so any that stays shuts the face, and limits the growth by assumption. A lack of deposition by the precursor alone, or a window's upper end, is therefore no sign that it's stable. In the other limit, if its carbon can also become graphite with no barrier, which may be too easy, the precursor alone still stops up to 650 °C in rev-vdW-DF2. Other residues, or fragments that don't reach bare C, can still shut the face, so that is no sign of stability either.", "optB88-vdW": 873.0}, {"member": "Mo(N(CH3)2)4", "note": "No temperature can be given in RPBE. Any metal from the precursor by itself grows at this compound face's rates, though it would soon cover the face, so such growth may be false. The precursor's carbon has no sink in the model's main runs, so any that stays shuts the face, and limits the growth by assumption. A lack of deposition by the precursor alone, or a window's upper end, is therefore no sign that it's stable. In the other limit, if its carbon can also become graphite with no barrier, which may be too easy, the precursor alone first goes on depositing at 100 °C in rev-vdW-DF2. Only bare C atoms and chains become graphite, so any other fragments can jam the face, and delay that by over 100 K.", "rev-vdW-DF2": 398.0, "r²SCAN+rVV10": 473.0, "optB88-vdW": 448.0}, {"member": "Mo(PF3)6", "note": "None up to 923 K in rev-vdW-DF2, r²SCAN+rVV10, optB88-vdW and RPBE."}, {"member": "MoBr4", "note": "None up to 923 K in r²SCAN+rVV10 and RPBE. Any metal from the precursor by itself grows at this compound face's rates, though it would soon cover the face, so such growth may be false. MoBr3 leaves as fast as its vapour pressure in the model allows at 400 °C in r²SCAN+rVV10. That rate is an upper bound, and the pressure can be several powers of ten off, so any etching, onset or end of growth there is unsure.", "rev-vdW-DF2": 648.0, "optB88-vdW": 698.0}, {"member": "MoCl4", "note": "None up to 923 K in rev-vdW-DF2, r²SCAN+rVV10, optB88-vdW and RPBE."}, {"member": "MoCl5", "note": "None up to 923 K in rev-vdW-DF2, r²SCAN+rVV10, optB88-vdW and RPBE."}, {"member": "MoF5", "note": "None up to 923 K in rev-vdW-DF2, r²SCAN+rVV10, optB88-vdW and RPBE. MoF4 leaves as fast as its vapour pressure in the model allows at 100 °C in rev-vdW-DF2; 150 °C in optB88-vdW. That rate is an upper bound, and the pressure can be several powers of ten off, so any etching, onset or end of growth there is unsure. Near or below the simulated amounts of F*, DFT's layers rebuild the face or react, so their saturation is unsure, and a real face may go on reacting."}, {"member": "MoF6", "note": "None up to 923 K in rev-vdW-DF2, r²SCAN+rVV10, optB88-vdW and RPBE. Near or below the simulated amounts of F*, DFT's layers rebuild the face or react, so their saturation is unsure, and a real face may go on reacting."}, {"member": "MoH2Cp2", "note": "No temperature can be given in rev-vdW-DF2, r²SCAN+rVV10 and RPBE. With shared crowding, 773 K. Any metal from the precursor by itself grows at this compound face's rates, though it would soon cover the face, so such growth may be false. The precursor's carbon has no sink in the model's main runs, so any that stays shuts the face, and limits the growth by assumption. A lack of deposition by the precursor alone, or a window's upper end, is therefore no sign that it's stable. In the other limit, if its carbon can also become graphite with no barrier, which may be too easy, the precursor alone first goes on depositing at 500 °C in rev-vdW-DF2. Only bare C atoms and chains become graphite, so any other fragments can jam the face, and delay that by over 100 K.", "optB88-vdW": 873.0}, {"member": "MoI4", "note": "Any metal from the precursor by itself grows at this compound face's rates, though it would soon cover the face, so such growth may be false. MoI3 leaves as fast as its vapour pressure in the model allows at 425 to 450 °C in r²SCAN+rVV10. That rate is an upper bound, and the pressure can be several powers of ten off, so any etching, onset or end of growth there is unsure. In rev-vdW-DF2 MoI4's dose is over 10,000 times its vapour pressure at 50 to 75 °C, so it would probably just condense there. The model doesn't let it, so any growth there may be false.", "rev-vdW-DF2": 423.0, "r²SCAN+rVV10": 498.0, "optB88-vdW": 448.0, "RPBE": 398.0}, {"member": "MoO2Br2", "note": "None up to 923 K in rev-vdW-DF2, r²SCAN+rVV10, optB88-vdW and RPBE. SiO leaves as fast as its vapour pressure in the model allows at 550 °C in rev-vdW-DF2; 425 °C in RPBE. That rate is an upper bound, and the pressure can be several powers of ten off, so any etching, onset or end of growth there is unsure. Near or below the simulated amounts of O*, DFT's layers rebuild the face or react, so their saturation is unsure, and a real face may go on reacting."}, {"member": "MoO2Cl2", "note": "None up to 923 K in rev-vdW-DF2, r²SCAN+rVV10, optB88-vdW and RPBE. SiO leaves as fast as its vapour pressure in the model allows at 550 °C in rev-vdW-DF2; 425 °C in RPBE. That rate is an upper bound, and the pressure can be several powers of ten off, so any etching, onset or end of growth there is unsure. Near or below the simulated amounts of O*, DFT's layers rebuild the face or react, so their saturation is unsure, and a real face may go on reacting."}, {"member": "MoOCl4", "note": "None up to 923 K in rev-vdW-DF2, r²SCAN+rVV10, optB88-vdW and RPBE. Near or below the simulated amounts of O*, DFT's layers rebuild the face or react, so their saturation is unsure, and a real face may go on reacting."}], "agreement": {"margin": 25.0, "all methods but RPBE": {"on_each_member's_sign": {"agree": 4, "disagree": 0}, "on_each_pair's_order": {"agree": 5, "disagree": 0, "too_close_to_tell": 1}}, "all methods": {"on_each_member's_sign": {"agree": 4, "disagree": 0}, "on_each_pair's_order": {"agree": 5, "disagree": 0, "too_close_to_tell": 1}}, "rev-vdW-DF2 against optB88-vdW": {"on_each_member's_sign": {"agree": 4, "disagree": 0}, "on_each_pair's_order": {"agree": 5, "disagree": 0, "too_close_to_tell": 1}, "mean_difference": -37.5, "mean_absolute_difference_as_percent_of_the_mean_size": 6.9, "mean_absolute_difference_in_changes_between_members_as_percent_of_their_mean_size": 11.4}, "r²SCAN+rVV10 against optB88-vdW": {"on_each_member's_sign": {"agree": 3, "disagree": 0}, "on_each_pair's_order": {"agree": 2, "disagree": 0, "too_close_to_tell": 1}, "mean_difference": 41.7, "mean_absolute_difference_as_percent_of_the_mean_size": 8.5, "mean_absolute_difference_in_changes_between_members_as_percent_of_their_mean_size": 20.0}}}, {"quantity": "the lowest temperature at which one dose of the precursor by itself leaves a C atom a nm² in broken ligands, in K", "methods_and_checks": ["Our own mean-field simulations of thermal ALD on one face of the film, every 25 °C from 50 to 650 °C, with rate constants from plane-wave DFT: rev-vdW-DF2's structures and vibrations, and each functional's single points. Doses are 10 Pa of the precursor for 2 s and 100 Pa of each co-reactant for 10 s. optB88-vdW is close kin to rev-vdW-DF2, and RPBE has no dispersion, which can give a molecule a false barrier to landing. The model has only the film's own surface and buries free carbon only where a quantity says so, so it can miss the decomposition that ends a real window. It assumes that by-products never return, so that an uphill cycle can run, that a dose of Si or B limits itself, and that just one layer of a compound film can react in a cycle, and mixes freely. It also assumes that H and a co-reactant's own species don't crowd the precursor's, though in DFT's layers they do. Many windows rest on that, so a note gives rev-vdW-DF2's value with shared crowding where it differs. Each cycle has its own list of steps, whose choice can change a carbon-bearing precursor's growth hundreds of times, and decide whether there is any. A full layer can jam, since a step's products need their whole size in it, which can give a false lack of growth. Growth can be very sensitive to those sizes: making one residue 7% smaller cut one cycle's a hundredfold, and giving fragments that differ only in H their own sizes, in place of one, moved some onsets by over 200 K, in several functionals alike. Growth counts as the film's where it's near its composition, the precursor doesn't go on depositing with its residues, and no one foreign solid stays favoured, with over one atom a nm² of its foreign elements on the face, through all the doses (in unlimited growth, the precursor's) of the last cycle, or of most of the last ones where they swing. One usually is after some dose, so a real film may be impure. Growth doesn't count as self-limited where a longer dose of the precursor, or of a co-reactant with Al or Zn, was found to raise the deposit steeply, to several layers. All four functionals put every checked deposition from a halide, a carbonyl or RuO4 too far uphill, by about half of its enthalpy's mean size, so a lack of growth, or etching, may be false even where they agree. This model missed our pass mark against published processes (70% of each outcome right, and temperatures within 50 K, better than guessing their median and 75% in order). So did an earlier version, whose cases guided its changes. It ran at its own doses, on flat faces, and is fitted to no case, but wasn't built blind to any. Growth counted, self-limited or not, at any temperature that the paper tried, unless one foreign solid stayed favoured. The figures are rev-vdW-DF2's. Its new cases are too few for a pass. Of 6 processes that grew the metal, it grew it in 3, but all of those are just old cases with one more dose. In 6 that grew an oxide or a nitride, it grew no metal, but nothing else either. For 7 precursors, its temperatures of decomposition were a mean 219 K from the published ones (42% of the absolute temperature; +162 K with its sign), or 120 K (23%; +40 K) if their carbon can become graphite, against 85 K for guessing their median. Many of the published ones are only upper bounds, and one is disputed. On the old cases, which are no test of the changes, it grew the metal in 19 of the 24 that did (RPBE in 4, and rev-vdW-DF2 in 2 if every adsorbate crowds every other), and wrongly in 3 of the 11 that didn't. It was off by 78 K (16%; +58 K) in 18 lowest reported temperatures of growth, against 47 K for guessing, and by 267 K (50%; +255 K) in 8 of decomposition, or 126 K (24%; +37 K) with graphite, against 86 K. Temperatures outside 50 to 650 °C count as those ends, and without graphite 9 of the 15 precursors didn't decompose below 650 °C. Most of the processes that grew the metal burn the ligands of Ru, Rh or Ir, and none confirms the model's growth from a chloride, or of a silicide or an aluminide. The model also missed our pass mark on published processes for Co, Cu, Ni, Pt, W and four nitrides, with no silicide or aluminide among them. They were listed beforehand, but the model was then changed after runs on closely related cycles, and a few weren't calculated. In rev-vdW-DF2 it grew the metal in 13 of 15 that did (7 if every adsorbate crowds every other, and 4 in RPBE), though two of those were only a Cu precursor's own decomposition. The count stayed at 13 until more of nitrogen's steps were added, which made it 14, but that came after these results had been seen, so the gain is no test. It grew the metal in just 2 of 12 more that had been set aside as poorer tests. It grew a conducting nitride in 2 of 10 that did, and only from 450 °C. Of 28 that gave an oxide, another nitride or nothing, it wrongly grew the conductor in 11 (4 with that crowding), and nothing in 14. With O₂ or O₃ as the only co-reactant, all 12 processes of Co, Cu, Ni and W really gave oxides, but it gave the metal in 7. It was off by a mean 122 K (23% of the absolute temperature; +89 K with its sign) in 11 lowest reported temperatures of growth, most of all on the nitrides, against 79 K for guessing their median. In 11 temperatures of decomposition, many only bounds and none on Cu or Ni, it was off by 264 K (51%; +264 K), or 135 K (26%; +84 K) with graphite, against 66 K. Those figures count as 650 °C the 2 that didn't grow below that, and the 7 that didn't decompose (1 with graphite)."], "members": [{"member": "Mo((CH3)3CN)2(N(CH3)2)2", "note": "None up to 923 K in RPBE. Perhaps lower in rev-vdW-DF2. Any metal from the precursor by itself grows at this compound face's rates, though it would soon cover the face, so such growth may be false. The precursor's carbon has no sink in the model's main runs, so any that stays shuts the face, and limits the growth by assumption. A lack of deposition by the precursor alone, or a window's upper end, is therefore no sign that it's stable. In the other limit, if its carbon can also become graphite with no barrier, which may be too easy, the precursor alone first goes on depositing at 250 °C in rev-vdW-DF2. Only bare C atoms and chains become graphite, so any other fragments can jam the face, and delay that by over 100 K. Near or below the simulated amounts of N*, DFT's layers rebuild the face or react, so their saturation is unsure, and a real face may go on reacting.", "rev-vdW-DF2": 323.0, "r²SCAN+rVV10": 348.0, "optB88-vdW": 348.0}, {"member": "Mo(C6H6)2", "note": "None up to 923 K in RPBE. Perhaps lower in rev-vdW-DF2, r²SCAN+rVV10 and optB88-vdW. The precursor's carbon has no sink in the model's main runs, so any that stays shuts the face, and limits the growth by assumption. A lack of deposition by the precursor alone, or a window's upper end, is therefore no sign that it's stable. In the other limit, if its carbon can also become graphite with no barrier, which may be too easy, the precursor alone first goes on depositing at 300 °C in rev-vdW-DF2. Only bare C atoms and chains become graphite, so any other fragments can jam the face, and delay that by over 100 K.", "rev-vdW-DF2": 323.0, "r²SCAN+rVV10": 323.0, "optB88-vdW": 323.0}, {"member": "Mo(CO)6", "note": "None up to 923 K in rev-vdW-DF2, r²SCAN+rVV10, optB88-vdW and RPBE. Any metal from the precursor by itself grows at this compound face's rates, though it would soon cover the face, so such growth may be false. The precursor's carbon has no sink in the model's main runs, so any that stays shuts the face, and limits the growth by assumption. A lack of deposition by the precursor alone, or a window's upper end, is therefore no sign that it's stable. In the other limit, if its carbon can also become graphite with no barrier, which may be too easy, the precursor alone still stops up to 650 °C in rev-vdW-DF2. Other residues, or fragments that don't reach bare C, can still shut the face, so that is no sign of stability either."}, {"member": "Mo(N(CH3)2)4", "note": "None up to 923 K in RPBE. Perhaps lower in rev-vdW-DF2, r²SCAN+rVV10 and optB88-vdW. Any metal from the precursor by itself grows at this compound face's rates, though it would soon cover the face, so such growth may be false. The precursor's carbon has no sink in the model's main runs, so any that stays shuts the face, and limits the growth by assumption. A lack of deposition by the precursor alone, or a window's upper end, is therefore no sign that it's stable. In the other limit, if its carbon can also become graphite with no barrier, which may be too easy, the precursor alone first goes on depositing at 100 °C in rev-vdW-DF2. Only bare C atoms and chains become graphite, so any other fragments can jam the face, and delay that by over 100 K.", "rev-vdW-DF2": 323.0, "r²SCAN+rVV10": 323.0, "optB88-vdW": 323.0}, {"member": "MoH2Cp2", "note": "Perhaps lower in rev-vdW-DF2, r²SCAN+rVV10 and optB88-vdW. Any metal from the precursor by itself grows at this compound face's rates, though it would soon cover the face, so such growth may be false. The precursor's carbon has no sink in the model's main runs, so any that stays shuts the face, and limits the growth by assumption. A lack of deposition by the precursor alone, or a window's upper end, is therefore no sign that it's stable. In the other limit, if its carbon can also become graphite with no barrier, which may be too easy, the precursor alone first goes on depositing at 500 °C in rev-vdW-DF2. Only bare C atoms and chains become graphite, so any other fragments can jam the face, and delay that by over 100 K.", "rev-vdW-DF2": 323.0, "r²SCAN+rVV10": 323.0, "optB88-vdW": 323.0, "RPBE": 923.0}], "agreement": {"margin": 25.0, "all methods but RPBE": {"on_each_member's_sign": {"agree": 4, "disagree": 0}, "on_each_pair's_order": {"agree": 0, "disagree": 0, "too_close_to_tell": 6}}, "all methods": {"on_each_member's_sign": {"agree": 4, "disagree": 0}, "on_each_pair's_order": {"agree": 0, "disagree": 0, "too_close_to_tell": 6}}, "r²SCAN+rVV10 against rev-vdW-DF2": {"on_each_member's_sign": {"agree": 4, "disagree": 0}, "on_each_pair's_order": {"agree": 0, "disagree": 0, "too_close_to_tell": 6}, "mean_difference": 6.25, "mean_absolute_difference_as_percent_of_the_mean_size": 1.9, "mean_absolute_difference_in_changes_between_members_as_percent_of_their_mean_size": null}, "optB88-vdW against rev-vdW-DF2": {"on_each_member's_sign": {"agree": 4, "disagree": 0}, "on_each_pair's_order": {"agree": 0, "disagree": 0, "too_close_to_tell": 6}, "mean_difference": 6.25, "mean_absolute_difference_as_percent_of_the_mean_size": 1.9, "mean_absolute_difference_in_changes_between_members_as_percent_of_their_mean_size": null}}}, {"quantity": "the lowest temperature at which the precursor by itself goes on depositing if its carbon can also become graphite with no barrier, in K", "methods_and_checks": ["Our own mean-field simulations of thermal ALD on one face of the film, every 25 °C from 50 to 650 °C, with rate constants from plane-wave DFT: rev-vdW-DF2's structures and vibrations, and each functional's single points. Doses are 10 Pa of the precursor for 2 s and 100 Pa of each co-reactant for 10 s. optB88-vdW is close kin to rev-vdW-DF2, and RPBE has no dispersion, which can give a molecule a false barrier to landing. The model has only the film's own surface and buries free carbon only where a quantity says so, so it can miss the decomposition that ends a real window. It assumes that by-products never return, so that an uphill cycle can run, that a dose of Si or B limits itself, and that just one layer of a compound film can react in a cycle, and mixes freely. It also assumes that H and a co-reactant's own species don't crowd the precursor's, though in DFT's layers they do. Many windows rest on that, so a note gives rev-vdW-DF2's value with shared crowding where it differs. Each cycle has its own list of steps, whose choice can change a carbon-bearing precursor's growth hundreds of times, and decide whether there is any. A full layer can jam, since a step's products need their whole size in it, which can give a false lack of growth. Growth can be very sensitive to those sizes: making one residue 7% smaller cut one cycle's a hundredfold, and giving fragments that differ only in H their own sizes, in place of one, moved some onsets by over 200 K, in several functionals alike. Growth counts as the film's where it's near its composition, the precursor doesn't go on depositing with its residues, and no one foreign solid stays favoured, with over one atom a nm² of its foreign elements on the face, through all the doses (in unlimited growth, the precursor's) of the last cycle, or of most of the last ones where they swing. One usually is after some dose, so a real film may be impure. Growth doesn't count as self-limited where a longer dose of the precursor, or of a co-reactant with Al or Zn, was found to raise the deposit steeply, to several layers. All four functionals put every checked deposition from a halide, a carbonyl or RuO4 too far uphill, by about half of its enthalpy's mean size, so a lack of growth, or etching, may be false even where they agree. This model missed our pass mark against published processes (70% of each outcome right, and temperatures within 50 K, better than guessing their median and 75% in order). So did an earlier version, whose cases guided its changes. It ran at its own doses, on flat faces, and is fitted to no case, but wasn't built blind to any. Growth counted, self-limited or not, at any temperature that the paper tried, unless one foreign solid stayed favoured. The figures are rev-vdW-DF2's. Its new cases are too few for a pass. Of 6 processes that grew the metal, it grew it in 3, but all of those are just old cases with one more dose. In 6 that grew an oxide or a nitride, it grew no metal, but nothing else either. For 7 precursors, its temperatures of decomposition were a mean 219 K from the published ones (42% of the absolute temperature; +162 K with its sign), or 120 K (23%; +40 K) if their carbon can become graphite, against 85 K for guessing their median. Many of the published ones are only upper bounds, and one is disputed. On the old cases, which are no test of the changes, it grew the metal in 19 of the 24 that did (RPBE in 4, and rev-vdW-DF2 in 2 if every adsorbate crowds every other), and wrongly in 3 of the 11 that didn't. It was off by 78 K (16%; +58 K) in 18 lowest reported temperatures of growth, against 47 K for guessing, and by 267 K (50%; +255 K) in 8 of decomposition, or 126 K (24%; +37 K) with graphite, against 86 K. Temperatures outside 50 to 650 °C count as those ends, and without graphite 9 of the 15 precursors didn't decompose below 650 °C. Most of the processes that grew the metal burn the ligands of Ru, Rh or Ir, and none confirms the model's growth from a chloride, or of a silicide or an aluminide. The model also missed our pass mark on published processes for Co, Cu, Ni, Pt, W and four nitrides, with no silicide or aluminide among them. They were listed beforehand, but the model was then changed after runs on closely related cycles, and a few weren't calculated. In rev-vdW-DF2 it grew the metal in 13 of 15 that did (7 if every adsorbate crowds every other, and 4 in RPBE), though two of those were only a Cu precursor's own decomposition. The count stayed at 13 until more of nitrogen's steps were added, which made it 14, but that came after these results had been seen, so the gain is no test. It grew the metal in just 2 of 12 more that had been set aside as poorer tests. It grew a conducting nitride in 2 of 10 that did, and only from 450 °C. Of 28 that gave an oxide, another nitride or nothing, it wrongly grew the conductor in 11 (4 with that crowding), and nothing in 14. With O₂ or O₃ as the only co-reactant, all 12 processes of Co, Cu, Ni and W really gave oxides, but it gave the metal in 7. It was off by a mean 122 K (23% of the absolute temperature; +89 K with its sign) in 11 lowest reported temperatures of growth, most of all on the nitrides, against 79 K for guessing their median. In 11 temperatures of decomposition, many only bounds and none on Cu or Ni, it was off by 264 K (51%; +264 K), or 135 K (26%; +84 K) with graphite, against 66 K. Those figures count as 650 °C the 2 that didn't grow below that, and the 7 that didn't decompose (1 with graphite)."], "members": [{"member": "Mo((CH3)3CN)2(N(CH3)2)2", "note": "No temperature can be given in RPBE. Any metal from the precursor by itself grows at this compound face's rates, though it would soon cover the face, so such growth may be false. The precursor's carbon has no sink in the model's main runs, so any that stays shuts the face, and limits the growth by assumption. A lack of deposition by the precursor alone, or a window's upper end, is therefore no sign that it's stable. In the other limit, if its carbon can also become graphite with no barrier, which may be too easy, the precursor alone first goes on depositing at 250 °C in rev-vdW-DF2. Only bare C atoms and chains become graphite, so any other fragments can jam the face, and delay that by over 100 K. Near or below the simulated amounts of N*, DFT's layers rebuild the face or react, so their saturation is unsure, and a real face may go on reacting.", "rev-vdW-DF2": 523.0, "r²SCAN+rVV10": 623.0, "optB88-vdW": 573.0}, {"member": "Mo(C6H6)2", "note": "No temperature can be given in RPBE. The precursor's carbon has no sink in the model's main runs, so any that stays shuts the face, and limits the growth by assumption. A lack of deposition by the precursor alone, or a window's upper end, is therefore no sign that it's stable. In the other limit, if its carbon can also become graphite with no barrier, which may be too easy, the precursor alone first goes on depositing at 300 °C in rev-vdW-DF2. Only bare C atoms and chains become graphite, so any other fragments can jam the face, and delay that by over 100 K.", "rev-vdW-DF2": 573.0, "r²SCAN+rVV10": 598.0, "optB88-vdW": 598.0}, {"member": "Mo(CO)6", "note": "No temperature can be given in rev-vdW-DF2, r²SCAN+rVV10 and RPBE. Any metal from the precursor by itself grows at this compound face's rates, though it would soon cover the face, so such growth may be false. The precursor's carbon has no sink in the model's main runs, so any that stays shuts the face, and limits the growth by assumption. A lack of deposition by the precursor alone, or a window's upper end, is therefore no sign that it's stable. In the other limit, if its carbon can also become graphite with no barrier, which may be too easy, the precursor alone still stops up to 650 °C in rev-vdW-DF2. Other residues, or fragments that don't reach bare C, can still shut the face, so that is no sign of stability either.", "optB88-vdW": 873.0}, {"member": "Mo(N(CH3)2)4", "note": "No temperature can be given in RPBE. With shared crowding, 423 K. Any metal from the precursor by itself grows at this compound face's rates, though it would soon cover the face, so such growth may be false. The precursor's carbon has no sink in the model's main runs, so any that stays shuts the face, and limits the growth by assumption. A lack of deposition by the precursor alone, or a window's upper end, is therefore no sign that it's stable. In the other limit, if its carbon can also become graphite with no barrier, which may be too easy, the precursor alone first goes on depositing at 100 °C in rev-vdW-DF2. Only bare C atoms and chains become graphite, so any other fragments can jam the face, and delay that by over 100 K.", "rev-vdW-DF2": 373.0, "r²SCAN+rVV10": 448.0, "optB88-vdW": 373.0}, {"member": "MoH2Cp2", "note": "Any metal from the precursor by itself grows at this compound face's rates, though it would soon cover the face, so such growth may be false. The precursor's carbon has no sink in the model's main runs, so any that stays shuts the face, and limits the growth by assumption. A lack of deposition by the precursor alone, or a window's upper end, is therefore no sign that it's stable. In the other limit, if its carbon can also become graphite with no barrier, which may be too easy, the precursor alone first goes on depositing at 500 °C in rev-vdW-DF2. Only bare C atoms and chains become graphite, so any other fragments can jam the face, and delay that by over 100 K.", "rev-vdW-DF2": 773.0, "r²SCAN+rVV10": 848.0, "optB88-vdW": 748.0, "RPBE": 923.0}], "agreement": {"margin": 25.0, "all methods but RPBE": {"on_each_member's_sign": {"agree": 4, "disagree": 0}, "on_each_pair's_order": {"agree": 5, "disagree": 0, "too_close_to_tell": 1}}, "all methods": {"on_each_member's_sign": {"agree": 4, "disagree": 0}, "on_each_pair's_order": {"agree": 5, "disagree": 0, "too_close_to_tell": 1}}, "rev-vdW-DF2 against optB88-vdW": {"on_each_member's_sign": {"agree": 4, "disagree": 0}, "on_each_pair's_order": {"agree": 5, "disagree": 0, "too_close_to_tell": 1}, "mean_difference": -12.5, "mean_absolute_difference_as_percent_of_the_mean_size": 4.4, "mean_absolute_difference_in_changes_between_members_as_percent_of_their_mean_size": 21.7}, "r²SCAN+rVV10 against optB88-vdW": {"on_each_member's_sign": {"agree": 4, "disagree": 0}, "on_each_pair's_order": {"agree": 5, "disagree": 0, "too_close_to_tell": 1}, "mean_difference": 56.2, "mean_absolute_difference_as_percent_of_the_mean_size": 9.8, "mean_absolute_difference_in_changes_between_members_as_percent_of_their_mean_size": 28.3}}}, {"quantity": "the width of the film's window of self-limited growth up to 400 °C, in K (25 for each temperature in it)", "methods_and_checks": ["Our own mean-field simulations of thermal ALD on one face of the film, every 25 °C from 50 to 650 °C, with rate constants from plane-wave DFT: rev-vdW-DF2's structures and vibrations, and each functional's single points. Doses are 10 Pa of the precursor for 2 s and 100 Pa of each co-reactant for 10 s. optB88-vdW is close kin to rev-vdW-DF2, and RPBE has no dispersion, which can give a molecule a false barrier to landing. The model has only the film's own surface and buries free carbon only where a quantity says so, so it can miss the decomposition that ends a real window. It assumes that by-products never return, so that an uphill cycle can run, that a dose of Si or B limits itself, and that just one layer of a compound film can react in a cycle, and mixes freely. It also assumes that H and a co-reactant's own species don't crowd the precursor's, though in DFT's layers they do. Many windows rest on that, so a note gives rev-vdW-DF2's value with shared crowding where it differs. Each cycle has its own list of steps, whose choice can change a carbon-bearing precursor's growth hundreds of times, and decide whether there is any. A full layer can jam, since a step's products need their whole size in it, which can give a false lack of growth. Growth can be very sensitive to those sizes: making one residue 7% smaller cut one cycle's a hundredfold, and giving fragments that differ only in H their own sizes, in place of one, moved some onsets by over 200 K, in several functionals alike. Growth counts as the film's where it's near its composition, the precursor doesn't go on depositing with its residues, and no one foreign solid stays favoured, with over one atom a nm² of its foreign elements on the face, through all the doses (in unlimited growth, the precursor's) of the last cycle, or of most of the last ones where they swing. One usually is after some dose, so a real film may be impure. Growth doesn't count as self-limited where a longer dose of the precursor, or of a co-reactant with Al or Zn, was found to raise the deposit steeply, to several layers. All four functionals put every checked deposition from a halide, a carbonyl or RuO4 too far uphill, by about half of its enthalpy's mean size, so a lack of growth, or etching, may be false even where they agree. This model missed our pass mark against published processes (70% of each outcome right, and temperatures within 50 K, better than guessing their median and 75% in order). So did an earlier version, whose cases guided its changes. It ran at its own doses, on flat faces, and is fitted to no case, but wasn't built blind to any. Growth counted, self-limited or not, at any temperature that the paper tried, unless one foreign solid stayed favoured. The figures are rev-vdW-DF2's. Its new cases are too few for a pass. Of 6 processes that grew the metal, it grew it in 3, but all of those are just old cases with one more dose. In 6 that grew an oxide or a nitride, it grew no metal, but nothing else either. For 7 precursors, its temperatures of decomposition were a mean 219 K from the published ones (42% of the absolute temperature; +162 K with its sign), or 120 K (23%; +40 K) if their carbon can become graphite, against 85 K for guessing their median. Many of the published ones are only upper bounds, and one is disputed. On the old cases, which are no test of the changes, it grew the metal in 19 of the 24 that did (RPBE in 4, and rev-vdW-DF2 in 2 if every adsorbate crowds every other), and wrongly in 3 of the 11 that didn't. It was off by 78 K (16%; +58 K) in 18 lowest reported temperatures of growth, against 47 K for guessing, and by 267 K (50%; +255 K) in 8 of decomposition, or 126 K (24%; +37 K) with graphite, against 86 K. Temperatures outside 50 to 650 °C count as those ends, and without graphite 9 of the 15 precursors didn't decompose below 650 °C. Most of the processes that grew the metal burn the ligands of Ru, Rh or Ir, and none confirms the model's growth from a chloride, or of a silicide or an aluminide. The model also missed our pass mark on published processes for Co, Cu, Ni, Pt, W and four nitrides, with no silicide or aluminide among them. They were listed beforehand, but the model was then changed after runs on closely related cycles, and a few weren't calculated. In rev-vdW-DF2 it grew the metal in 13 of 15 that did (7 if every adsorbate crowds every other, and 4 in RPBE), though two of those were only a Cu precursor's own decomposition. The count stayed at 13 until more of nitrogen's steps were added, which made it 14, but that came after these results had been seen, so the gain is no test. It grew the metal in just 2 of 12 more that had been set aside as poorer tests. It grew a conducting nitride in 2 of 10 that did, and only from 450 °C. Of 28 that gave an oxide, another nitride or nothing, it wrongly grew the conductor in 11 (4 with that crowding), and nothing in 14. With O₂ or O₃ as the only co-reactant, all 12 processes of Co, Cu, Ni and W really gave oxides, but it gave the metal in 7. It was off by a mean 122 K (23% of the absolute temperature; +89 K with its sign) in 11 lowest reported temperatures of growth, most of all on the nitrides, against 79 K for guessing their median. In 11 temperatures of decomposition, many only bounds and none on Cu or Ni, it was off by 264 K (51%; +264 K), or 135 K (26%; +84 K) with graphite, against 66 K. Those figures count as 650 °C the 2 that didn't grow below that, and the 7 that didn't decompose (1 with graphite)."], "members": [{"member": "Mo((CH3)3CN)2(N(CH3)2)2", "note": "Any metal from the precursor by itself grows at this compound face's rates, though it would soon cover the face, so such growth may be false. The precursor's carbon has no sink in the model's main runs, so any that stays shuts the face, and limits the growth by assumption. A lack of deposition by the precursor alone, or a window's upper end, is therefore no sign that it's stable. In the other limit, if its carbon can also become graphite with no barrier, which may be too easy, the precursor alone first goes on depositing at 250 °C in rev-vdW-DF2. Only bare C atoms and chains become graphite, so any other fragments can jam the face, and delay that by over 100 K. At 275 and 400 °C in rev-vdW-DF2 the cycles don't settle, but swing, and their mean is given. Such swings need the model's uniform layer, and may not be real. In rev-vdW-DF2 at 350 to 400 °C a dose converts or removes nearly all of the main solid in the one layer within reach, so with a deeper reach it might go on. Near or below the simulated amounts of N*, DFT's layers rebuild the face or react, so their saturation is unsure, and a real face may go on reacting.", "rev-vdW-DF2": 0.0, "r²SCAN+rVV10": 0.0, "optB88-vdW": 0.0, "RPBE": 0.0}, {"member": "Mo(C6H6)2", "note": "The precursor's carbon has no sink in the model's main runs, so any that stays shuts the face, and limits the growth by assumption. A lack of deposition by the precursor alone, or a window's upper end, is therefore no sign that it's stable. In the other limit, if its carbon can also become graphite with no barrier, which may be too easy, the precursor alone first goes on depositing at 300 °C in rev-vdW-DF2. Only bare C atoms and chains become graphite, so any other fragments can jam the face, and delay that by over 100 K. ", "rev-vdW-DF2": 0.0, "r²SCAN+rVV10": 0.0, "optB88-vdW": 0.0, "RPBE": 0.0}, {"member": "Mo(CO)6", "note": "Any metal from the precursor by itself grows at this compound face's rates, though it would soon cover the face, so such growth may be false. The precursor's carbon has no sink in the model's main runs, so any that stays shuts the face, and limits the growth by assumption. A lack of deposition by the precursor alone, or a window's upper end, is therefore no sign that it's stable. In the other limit, if its carbon can also become graphite with no barrier, which may be too easy, the precursor alone still stops up to 650 °C in rev-vdW-DF2. Other residues, or fragments that don't reach bare C, can still shut the face, so that is no sign of stability either.", "rev-vdW-DF2": 0.0, "r²SCAN+rVV10": 0.0, "optB88-vdW": 0.0, "RPBE": 0.0}, {"member": "Mo(N(CH3)2)4", "note": "Any metal from the precursor by itself grows at this compound face's rates, though it would soon cover the face, so such growth may be false. The precursor's carbon has no sink in the model's main runs, so any that stays shuts the face, and limits the growth by assumption. A lack of deposition by the precursor alone, or a window's upper end, is therefore no sign that it's stable. In the other limit, if its carbon can also become graphite with no barrier, which may be too easy, the precursor alone first goes on depositing at 100 °C in rev-vdW-DF2. Only bare C atoms and chains become graphite, so any other fragments can jam the face, and delay that by over 100 K. Growth counts as self-limited at 250 to 325 °C in optB88-vdW, though it's unlimited at a lower temperature. Only thresholds tell the two apart, so it may still rise in step with the dose.", "rev-vdW-DF2": 0.0, "r²SCAN+rVV10": 0.0, "optB88-vdW": 0.0, "RPBE": 0.0}, {"member": "Mo(PF3)6", "rev-vdW-DF2": 0.0, "r²SCAN+rVV10": 0.0, "optB88-vdW": 0.0, "RPBE": 0.0}, {"member": "MoBr4", "note": "Any metal from the precursor by itself grows at this compound face's rates, though it would soon cover the face, so such growth may be false. MoBr3 leaves as fast as its vapour pressure in the model allows at 400 °C in r²SCAN+rVV10. That rate is an upper bound, and the pressure can be several powers of ten off, so any etching, onset or end of growth there is unsure. In rev-vdW-DF2 at 250 to 400 °C a dose converts or removes nearly all of the main solid in the one layer within reach, so with a deeper reach it might go on.", "rev-vdW-DF2": 0.0, "r²SCAN+rVV10": 0.0, "optB88-vdW": 0.0, "RPBE": 0.0}, {"member": "MoCl4", "note": "In rev-vdW-DF2 at 225 to 400 °C a dose converts or removes nearly all of the main solid in the one layer within reach, so with a deeper reach it might go on.", "rev-vdW-DF2": 0.0, "r²SCAN+rVV10": 0.0, "optB88-vdW": 0.0, "RPBE": 0.0}, {"member": "MoCl5", "note": "MoCl4 leaves as fast as its vapour pressure in the model allows at 75 °C in optB88-vdW. That rate is an upper bound, and the pressure can be several powers of ten off, so any etching, onset or end of growth there is unsure. Up to 400 °C the film is etched as MoCl4 in only some functionals (150 to 400 °C in RPBE), so that may be their error. In rev-vdW-DF2 at 50 to 400 °C a dose converts or removes nearly all of the main solid in the one layer within reach, so with a deeper reach it might go on.", "rev-vdW-DF2": 0.0, "r²SCAN+rVV10": 0.0, "optB88-vdW": 0.0, "RPBE": 0.0}, {"member": "MoF5", "note": "MoF4 leaves as fast as its vapour pressure in the model allows at 100 °C in rev-vdW-DF2; 200 to 250 °C in r²SCAN+rVV10; 150 to 200 °C in optB88-vdW. That rate is an upper bound, and the pressure can be several powers of ten off, so any etching, onset or end of growth there is unsure. In rev-vdW-DF2 at 225 to 400 °C a dose converts or removes nearly all of the main solid in the one layer within reach, so with a deeper reach it might go on. Near or below the simulated amounts of F*, DFT's layers rebuild the face or react, so their saturation is unsure, and a real face may go on reacting.", "rev-vdW-DF2": 0.0, "r²SCAN+rVV10": 0.0, "optB88-vdW": 0.0, "RPBE": 0.0}, {"member": "MoF6", "note": "In rev-vdW-DF2 at 225 to 400 °C a dose converts or removes nearly all of the main solid in the one layer within reach, so with a deeper reach it might go on. Near or below the simulated amounts of F*, DFT's layers rebuild the face or react, so their saturation is unsure, and a real face may go on reacting.", "rev-vdW-DF2": 0.0, "r²SCAN+rVV10": 0.0, "optB88-vdW": 0.0, "RPBE": 0.0}, {"member": "MoH2Cp2", "note": "Any metal from the precursor by itself grows at this compound face's rates, though it would soon cover the face, so such growth may be false. The precursor's carbon has no sink in the model's main runs, so any that stays shuts the face, and limits the growth by assumption. A lack of deposition by the precursor alone, or a window's upper end, is therefore no sign that it's stable. In the other limit, if its carbon can also become graphite with no barrier, which may be too easy, the precursor alone first goes on depositing at 500 °C in rev-vdW-DF2. Only bare C atoms and chains become graphite, so any other fragments can jam the face, and delay that by over 100 K.", "rev-vdW-DF2": 0.0, "r²SCAN+rVV10": 0.0, "optB88-vdW": 0.0, "RPBE": 0.0}, {"member": "MoI4", "note": "Any metal from the precursor by itself grows at this compound face's rates, though it would soon cover the face, so such growth may be false. MoI3 leaves as fast as its vapour pressure in the model allows at 425 to 475 °C in r²SCAN+rVV10. That rate is an upper bound, and the pressure can be several powers of ten off, so any etching, onset or end of growth there is unsure. In rev-vdW-DF2 MoI4's dose is over 10,000 times its vapour pressure at 50 to 75 °C, so it would probably just condense there. The model doesn't let it, so any growth there may be false. At 75 °C in optB88-vdW; 75 °C in RPBE the cycles don't settle, but swing, and their mean is given. Such swings need the model's uniform layer, and may not be real. In rev-vdW-DF2 at 150 to 250 °C a dose converts or removes nearly all of the main solid in the one layer within reach, so with a deeper reach it might go on.", "rev-vdW-DF2": 0.0, "r²SCAN+rVV10": 0.0, "optB88-vdW": 0.0, "RPBE": 0.0}, {"member": "MoO2Br2", "note": "SiO leaves as fast as its vapour pressure in the model allows at 550 to 650 °C in rev-vdW-DF2; 550 to 650 °C in optB88-vdW; 425 to 550 °C in RPBE. That rate is an upper bound, and the pressure can be several powers of ten off, so any etching, onset or end of growth there is unsure. Near or below the simulated amounts of O*, DFT's layers rebuild the face or react, so their saturation is unsure, and a real face may go on reacting.", "rev-vdW-DF2": 0.0, "r²SCAN+rVV10": 0.0, "optB88-vdW": 0.0, "RPBE": 0.0}, {"member": "MoO2Cl2", "note": "SiO leaves as fast as its vapour pressure in the model allows at 550 to 650 °C in rev-vdW-DF2; 550 to 650 °C in optB88-vdW; 425 to 550 °C in RPBE. That rate is an upper bound, and the pressure can be several powers of ten off, so any etching, onset or end of growth there is unsure. Near or below the simulated amounts of O*, DFT's layers rebuild the face or react, so their saturation is unsure, and a real face may go on reacting.", "rev-vdW-DF2": 0.0, "r²SCAN+rVV10": 0.0, "optB88-vdW": 0.0, "RPBE": 0.0}, {"member": "MoOCl4", "note": "MoCl4 or MoOCl3 or SiO leaves as fast as its vapour pressure in the model allows at 550 to 650 °C in rev-vdW-DF2; 50 and 550 to 650 °C in optB88-vdW; 425 to 500 °C in RPBE. That rate is an upper bound, and the pressure can be several powers of ten off, so any etching, onset or end of growth there is unsure. At 100 to 200 °C in RPBE the cycles don't settle, but swing, and their mean is given. Such swings need the model's uniform layer, and may not be real. Up to 400 °C the film is etched as MoOCl3 in only some functionals (125 to 400 °C in RPBE), so that may be their error. In rev-vdW-DF2 at 50 to 125 and 200 to 400 °C a dose converts or removes nearly all of the main solid in the one layer within reach, so with a deeper reach it might go on. Near or below the simulated amounts of O*, DFT's layers rebuild the face or react, so their saturation is unsure, and a real face may go on reacting.", "rev-vdW-DF2": 0.0, "r²SCAN+rVV10": 0.0, "optB88-vdW": 0.0, "RPBE": 0.0}], "agreement": {"margin": 25.0, "all methods but RPBE": {"on_each_member's_sign": {"agree": 0, "disagree": 0, "too_close_to_tell": 15}, "on_each_pair's_order": {"agree": 0, "disagree": 0, "too_close_to_tell": 105}}, "all methods": {"on_each_member's_sign": {"agree": 0, "disagree": 0, "too_close_to_tell": 15}, "on_each_pair's_order": {"agree": 0, "disagree": 0, "too_close_to_tell": 105}}, "r²SCAN+rVV10 against rev-vdW-DF2": {"on_each_member's_sign": {"agree": 0, "disagree": 0, "too_close_to_tell": 15}, "on_each_pair's_order": {"agree": 0, "disagree": 0, "too_close_to_tell": 105}, "mean_difference": 0.0, "mean_absolute_difference_as_percent_of_the_mean_size": null, "mean_absolute_difference_in_changes_between_members_as_percent_of_their_mean_size": null}, "optB88-vdW against rev-vdW-DF2": {"on_each_member's_sign": {"agree": 0, "disagree": 0, "too_close_to_tell": 15}, "on_each_pair's_order": {"agree": 0, "disagree": 0, "too_close_to_tell": 105}, "mean_difference": 0.0, "mean_absolute_difference_as_percent_of_the_mean_size": null, "mean_absolute_difference_in_changes_between_members_as_percent_of_their_mean_size": null}, "RPBE against rev-vdW-DF2": {"on_each_member's_sign": {"agree": 0, "disagree": 0, "too_close_to_tell": 15}, "on_each_pair's_order": {"agree": 0, "disagree": 0, "too_close_to_tell": 105}, "mean_difference": 0.0, "mean_absolute_difference_as_percent_of_the_mean_size": null, "mean_absolute_difference_in_changes_between_members_as_percent_of_their_mean_size": null}}}]}